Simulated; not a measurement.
{"property": "how strain changes a point defect's energies", "host": "wurtzite AlN", "formula": "AlN", "defect": "Sc on a site of Al paired with Si on a site of Al", "symbol": "Sc_Al–Si_Al", "method": "Plane-wave PAW DFT, in a supercell of 300 sites with one k-point at Γ, Gaussian smearing of 0.01 eV and no symmetry, at 0 K and without vibrations, dispersion or spin–orbit coupling. Each charge starts from its own lowest site, structure and spin, which a search of many sites, rebonded shapes and random moves had found in r²SCAN and HSE06, without strain and with an older build. HSE06 relaxed the atoms to 0.005 eV/Å without strain, and to 0.01 at each strain of the series. DD-r²SCAN and r²SCAN each moved the atoms again, without strain. Each method has its own lattice and elastic constants, and its cutoff's middle is 510 eV in HSE06, 570 eV in DD-r²SCAN and 570 eV in r²SCAN. DD-r²SCAN is a dielectric-dependent global hybrid on r²SCAN, whose 23.6% of exact exchange is the inverse of r²SCAN's optical permittivity. G₀W₀ gives only the slope of the host's gap, on r²SCAN's orbitals and lattice and among 6×6×2 k-points, and warned that its gap or screening isn't converged. Each relaxed cell was searched for lower electronic states, with an open shell's net spin held. A strained one starts from the unstrained structure and magnetic order, so another form may come lower under strain. Dipoles come from the stress less the perfect supercell's, averaged over the defect's own symmetry. Charged formation energies have Kumagai and Oba's correction, with r²SCAN's static permittivity and its slope in the strain. Their dipoles take the band edge's own slope, in place of the program's estimated offset.", "known_error": "Against measurements, and as a share of their mean size, HSE06 missed the volumes of 12 dopants in Si, Ge, GaAs and diamond by 20% on average, the pressure shifts of 16 levels in Si, Ge, GaAs and InP by 19%, and the traceless dipoles of 6 defects in Si and diamond by 26%, with every clear sign right. Most of those levels' shifts are largely the band's own. No other host was checked, and so no oxide or nitride.", "definitions": "Strain and stress are positive in tension. The conventional cell's a lies along x and its b in the plane of x and y, and tensors are listed as xx, yy, zz, yz, xz and xy. The elastic dipole is minus the formation energy's slope in the strain, with the atoms' chemical potentials fixed. The relaxation volume is that energy's slope in the pressure, where 1 Å³ is 6.24 meV/GPa. It's the crystal's change of volume at a fixed number of sites. An atom's listed neighbours are only its nearest, and may leave out bonds that are over about a tenth longer. A charged defect's values depend on where its electrons go, and have the Fermi level tied to the valence band's top unless they name the conduction band. Where a strain splits either edge, dipoles and slopes take its mean, while the series takes the highest valence state and the lowest conduction one. Under biaxial strain the crystal is a film on the named plane with a free face, and under uniaxial stress a bar along the named direction with free sides, both by linear elasticity. Slopes are for the printed orientation under each equivalent plane or direction. The series takes at each sign the one that lowers the energy most, as if the defect could turn. Each charge is oriented and turned by itself, so the difference of two charges' printed slopes needn't be a level's. The values hold only for the printed form and its copies under the host's symmetry. Any form on an unlike site or along an unlike bond (basal instead of along c, or the reverse) wasn't strained, though it can lie close in energy and have slopes of the other sign.", "notes": [], "host_crystal": {"space_group": "P6_3mc", "a_b_c_Å": {"HSE06": [3.105, 3.105, 4.968], "DD-r²SCAN": [3.094, 3.094, 4.951], "r²SCAN": [3.107, 3.107, 4.979]}, "volume_per_atom_Å3": {"HSE06": 10.37, "DD-r²SCAN": 10.26, "r²SCAN": 10.41}, "bulk_modulus_GPa": {"HSE06": 212, "DD-r²SCAN": 220, "r²SCAN": 210}, "elastic_constants_in_HSE06_GPa": {"C11": 406, "C12": 140, "C13": 110, "C33": 381, "C44": 123, "C66": 133}, "band_gap_eV": {"HSE06": 5.62, "DD-r²SCAN": 6.79, "r²SCAN": 4.91}, "gap_under_pressure_meV_per_GPa": {"HSE06": 43.7, "DD-r²SCAN": 43.8, "r²SCAN": 42.1, "G₀W₀": 47.5}, "dipole_to_add_per_unit_charge_for_the_conduction_band_in_HSE06_eV": [12.2, 12.2, 4.4, 0.0, 0.0, 0.0]}, "states": [{"charge": 1, "net_spin_μB": 0, "structure_in_HSE06": {"point_group_within_0.1_Å": "1", "in_words": "One Si has 4 N at 1.74 to 1.78 Å, and lies on a site of Al, which in the perfect crystal has 4 neighbours at a mean 1.89 Å. One Sc has 4 N at 2.02 to 2.09 Å, and lies on a site of Al, which in the perfect crystal has 4 neighbours at a mean 1.89 Å.", "nearest_atoms_Å": ["Sc 1.58 0.01 -0.04", "Si -1.58 -0.01 0.04", "N -0.22 -0.91 -0.57", "N -3.04 -0.83 -0.52", "N -1.53 1.68 -0.52", "N -1.54 0.01 1.82", "N 3.27 -0.96 -0.59", "N 1.58 1.95 -0.59", "N 1.57 0.01 2.02"]}, "Bader_charges_and_volumes_in_HSE06": "Si +3.13 e and 3.4 Å³; Sc +1.94 e and 8.9 Å³; the perfect host's Al +2.48 e and 3.7 Å³; the perfect host's N -2.48 e and 17.0 Å³", "elastic_dipole_eV": {"HSE06": [4.1, 1.7, 7.3, 0.1, 0.1, 0.1], "DD-r²SCAN": [4.5, 1.9, 7.5, 0.1, 0.1, 0.1], "r²SCAN": [4.3, 1.8, 7.6, 0.1, 0.1, 0.1]}, "relaxation_volume_Å3": {"HSE06": 3.4, "DD-r²SCAN": 3.5, "r²SCAN": 3.6}, "relaxation_volume_with_the_Fermi_level_at_the_conduction_band_Å3": {"HSE06": 10.4, "DD-r²SCAN": 10.5, "r²SCAN": 10.4}, "slopes_of_the_formation_energy": {"meV_per_%_of_biaxial_strain": {"(0 0 1)": {"HSE06": -16, "DD-r²SCAN": -22, "r²SCAN": -20}}, "meV_per_%_of_strain_under_uniaxial_stress": {"[1 0 0]": {"HSE06": -22, "DD-r²SCAN": -25, "r²SCAN": -23}, "[1 1 0]": {"HSE06": 1, "DD-r²SCAN": -1, "r²SCAN": 0}, "[0 1 0]": {"HSE06": 3, "DD-r²SCAN": 2, "r²SCAN": 2}}}}, {"charge": 0, "net_spin_μB": 1, "structure_in_HSE06": {"point_group_within_0.04_Å": "1", "in_words": "One Sc has 4 N at 2.04 to 2.13 Å and 1 Al at 2.94 Å, and lies on a site of Al, which in the perfect crystal has 4 neighbours at a mean 1.89 Å. One Si has 4 N at 1.71 to 1.79 Å, and lies on a site of Al, which in the perfect crystal has 4 neighbours at a mean 1.89 Å. The host's other largest moves are N by 0.32 Å. The largest moments, in μB, are 0.34 on Sc and 0.14 on Al.", "nearest_atoms_Å": ["Si 1.59 0.06 0.01", "Sc -1.59 -0.06 -0.01", "N 0.29 -0.83 -0.64", "N 3.06 -0.77 -0.53", "N 1.55 1.75 -0.53", "N 1.54 0.06 1.80", "N -3.33 -0.90 -0.65", "N -1.58 0.08 2.07", "N -1.57 1.99 -0.60", "Al -0.09 -2.58 0.05"]}, "Bader_charges_and_volumes_in_HSE06": "Sc +1.65 e and 10.4 Å³; Si +3.13 e and 3.3 Å³", "elastic_dipole_eV": {"HSE06": [8.9, 7.9, 5.9, -0.2, -0.1, 0.9], "DD-r²SCAN": [9.3, 8.2, 6.3, -0.2, -0.1, 1.0], "r²SCAN": [8.8, 7.9, 6.2, -0.2, -0.2, 0.9]}, "relaxation_volume_Å3": {"HSE06": 5.6, "DD-r²SCAN": 5.7, "r²SCAN": 5.8}, "slopes_of_the_formation_energy": {"meV_per_%_of_biaxial_strain": {"(0 0 1)": {"HSE06": -133, "DD-r²SCAN": -139, "r²SCAN": -133}}, "meV_per_%_of_strain_under_uniaxial_stress": {"[1 0 0], [1 1 0]": {"HSE06": -54, "DD-r²SCAN": -57, "r²SCAN": -54}, "[0 1 0]": {"HSE06": -34, "DD-r²SCAN": -35, "r²SCAN": -35}}}}, {"charge": -1, "net_spin_μB": 0, "structure_in_HSE06": {"point_group_within_0.1_Å": "1", "in_words": "One Sc has 4 N at 2.04 to 2.15 Å, 1 Si at 2.60 Å and 1 Al at 2.85 Å, and lies on a site of Al, which in the perfect crystal has 4 neighbours at a mean 1.89 Å. One Si has 3 N at 1.78 to 1.83 Å, and lies 0.48 Å from a site of Al, which in the perfect crystal has 4 neighbours at a mean 1.89 Å.", "nearest_atoms_Å": ["Si -0.58 1.16 0.08", "Sc 0.58 -1.16 -0.08", "N -1.23 -0.27 -0.76", "N 0.49 2.39 -0.70", "N -1.00 1.42 1.84", "N 2.34 -0.36 -0.74", "N 0.58 -1.32 2.02", "N 0.56 -3.23 -0.67", "Al 1.98 1.32 0.00"]}, "Bader_charges_and_volumes_in_HSE06": "Sc +1.82 e and 9.1 Å³; Si +1.91 e and 8.0 Å³", "elastic_dipole_eV": {"HSE06": [13.0, 16.3, 5.9, 0.4, 1.0, -0.9], "DD-r²SCAN": [14.0, 17.2, 6.3, 0.3, 1.2, -1.1], "r²SCAN": [13.3, 16.5, 6.0, 0.3, 1.2, -1.0]}, "relaxation_volume_Å3": {"HSE06": 8.6, "DD-r²SCAN": 8.8, "r²SCAN": 8.8}, "relaxation_volume_with_the_Fermi_level_at_the_conduction_band_Å3": {"HSE06": 1.6, "DD-r²SCAN": 1.8, "r²SCAN": 2.1}, "slopes_of_the_formation_energy": {"meV_per_%_of_biaxial_strain": {"(0 0 1)": {"HSE06": -259, "DD-r²SCAN": -276, "r²SCAN": -265}}, "meV_per_%_of_strain_under_uniaxial_stress": {"[1 0 0]": {"HSE06": -71, "DD-r²SCAN": -78, "r²SCAN": -74}, "[1 1 0]": {"HSE06": -93, "DD-r²SCAN": -96, "r²SCAN": -93}, "[0 1 0]": {"HSE06": -112, "DD-r²SCAN": -121, "r²SCAN": -116}}}}], "levels": [{"transition": "(+1/0)", "above_the_valence_band_eV": {"HSE06": 5.11, "DD-r²SCAN": 5.65, "r²SCAN": 4.5}, "growth_of_its_distance_from_the_valence_band_meV_per_GPa": {"HSE06": 14, "DD-r²SCAN": 13, "r²SCAN": 13}, "growth_of_its_distance_from_the_conduction_band_meV_per_GPa": {"HSE06": 30, "DD-r²SCAN": 30, "r²SCAN": 29}}, {"transition": "(0/-1)", "above_the_valence_band_eV": {"HSE06": 5.28, "DD-r²SCAN": 5.96, "r²SCAN": 4.71}, "growth_of_its_distance_from_the_valence_band_meV_per_GPa": {"HSE06": 18, "DD-r²SCAN": 19, "r²SCAN": 19}, "growth_of_its_distance_from_the_conduction_band_meV_per_GPa": {"HSE06": 25, "DD-r²SCAN": 25, "r²SCAN": 23}}], "agreement_of_the_methods": "Each of the defect's volumes and slopes has 3 methods. Of the 18 that aren't close to zero, they agree on every sign, and their range is a median 5% of the largest size. They agree on the order of the charges' volumes.", "series_in_HSE06": {"hydrostatic_pressure": {"volume_change_%": [-1.5, 0.0, 1.5], "pressure_GPa": [3.27, 0.0, -3.08], "band_gap_eV": [5.761, 5.623, 5.485], "charge_+1": {"change_in_formation_energy_meV": [70, 0, -67], "the_same_at_the_conduction_band_meV": [208, 0, -205], "mean_distance_from_Si_to_its_4_nearest_N_Å": [1.761, 1.768, 1.775], "mean_distance_from_Sc_to_its_4_nearest_N_Å": [2.039, 2.048, 2.057]}, "charge_0": {"change_in_formation_energy_meV": [113, 0, -111], "mean_distance_from_Sc_to_its_4_nearest_N_Å": [2.085, 2.095, 2.105], "mean_distance_from_Si_to_its_4_nearest_N_Å": [1.755, 1.762, 1.769]}, "charge_-1": {"change_in_formation_energy_meV": [166, 0, -175], "mean_distance_from_Sc_to_its_4_nearest_N_Å": [2.099, 2.107, 2.115], "mean_distance_from_Si_to_its_3_nearest_N_Å": [1.805, 1.807, 1.805]}, "(+1/0)_above_the_valence_band_eV": [5.154, 5.111, 5.067], "(0/-1)_above_the_valence_band_eV": [5.331, 5.278, 5.213]}, "biaxial_strain_on_(0 0 1)": {"strain_%": [-2.0, -1.0, 0.0, 1.0, 2.0], "stress_GPa": [-10.51, -5.05, 0.0, 4.65, 8.92], "volume_change_per_unit_strain": 1.42, "band_gap_eV": [6.014, 5.84, 5.623, 5.405, 5.189], "rise_of_the_valence_top_beyond_its_mean_slope_meV": [28, -2, 0, -4, -15], "charge_+1": {"change_in_formation_energy_meV": [50, 11, 0, -22, -54], "the_same_at_the_conduction_band_meV": [441, 229, 0, -240, -488], "mean_distance_from_Si_to_its_4_nearest_N_Å": [1.755, 1.762, 1.768, 1.774, 1.781], "mean_distance_from_Sc_to_its_4_nearest_N_Å": [2.027, 2.037, 2.048, 2.059, 2.071]}, "charge_0": {"change_in_formation_energy_meV": [238, 126, 0, -140, -293], "mean_distance_from_Sc_to_its_4_nearest_N_Å": [2.072, 2.083, 2.095, 2.108, 2.12], "mean_distance_from_Si_to_its_4_nearest_N_Å": [1.751, 1.757, 1.762, 1.768, 1.774]}, "charge_-1": {"change_in_formation_energy_meV": [418, 241, 0, -284, -602], "mean_distance_from_Sc_to_its_4_nearest_N_Å": [2.086, 2.097, 2.107, 2.117, 2.129], "mean_distance_from_Si_to_its_3_nearest_N_Å": [1.817, 1.815, 1.807, 1.796, 1.796]}, "(+1/0)_above_the_valence_band_eV": [5.299, 5.226, 5.111, 4.993, 4.872], "(0/-1)_above_the_valence_band_eV": [5.458, 5.392, 5.278, 5.134, 4.969]}, "uniaxial_stress_along_[1 0 0]_unless_another_is_named": {"strain_%": [-1.0, 0.0, 1.0], "stress_GPa": [-3.53, 0.0, 3.35], "volume_change_per_unit_strain": 0.51, "band_gap_eV": [5.698, 5.623, 5.544], "charge_+1": {"direction": ["[0 1 0]", null, "[1 0 0]"], "change_in_formation_energy_meV": [-5, 0, -24], "the_same_at_the_conduction_band_meV": [70, 0, -103], "mean_distance_from_Si_to_its_4_nearest_N_Å": [1.765, 1.768, 1.769], "mean_distance_from_Sc_to_its_4_nearest_N_Å": [2.044, 2.048, 2.052]}, "charge_0": {"direction": ["[0 1 0]", null, "[1 0 0]"], "change_in_formation_energy_meV": [31, 0, -55], "mean_distance_from_Sc_to_its_4_nearest_N_Å": [2.092, 2.095, 2.1], "mean_distance_from_Si_to_its_4_nearest_N_Å": [1.76, 1.762, 1.764]}, "charge_-1": {"direction": ["[1 0 0]", null, "[0 1 0]"], "change_in_formation_energy_meV": [64, 0, -122], "mean_distance_from_Sc_to_its_4_nearest_N_Å": [2.104, 2.107, 2.11], "mean_distance_from_Si_to_its_3_nearest_N_Å": [1.815, 1.807, 1.795]}, "(+1/0)_above_the_valence_band_eV": [5.147, 5.111, 5.08], "(0/-1)_above_the_valence_band_eV": [5.31, 5.278, 5.211]}}, "run_times": ["HSE06 relaxation and search for lower states of the perfect supercell, in the DFT code (300 atoms): 30 s on one H100.", "HSE06 relaxation and search for lower states, in the DFT code, 3 runs (300 atoms): 35 to 44 s each on one H100.", "HSE06 relaxations and searches for lower states under strain of the perfect supercell, in the DFT code, 4 runs (300 atoms): 50 to 97 s each on one H200.", "HSE06 relaxations and searches for lower states under strain, in the DFT code, 3 runs (300 atoms): 211 to 248 s each on one H100.", "DD-r²SCAN relaxation and search for lower states of the perfect supercell, in the DFT code (300 atoms): 43 s on one H200.", "DD-r²SCAN relaxation and search for lower states, in the DFT code, 3 runs (300 atoms): 43 to 57 s each on one H100.", "r²SCAN relaxation and search for lower states of the perfect supercell, in the DFT code (300 atoms): 66 s on 16 vCPUs (AMD EPYC).", "r²SCAN relaxation and search for lower states, in the DFT code, 3 runs (300 atoms): 158 to 266 s each on 16 vCPUs (AMD EPYC 9755, Intel Xeon 6975P-C)."]}